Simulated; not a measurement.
{"formula": "V2Ag3Sb4", "space_group": "P6_3/mmc", "property": "magnetic ground state among collinear orders", "method": {"name": "r²SCAN", "program": "dft", "known_error": "On metals of V to Ni other than oxides and halides in our tests, it told rightly whether a magnet has a net moment or is an antiferromagnet in 82 of 96, made strong magnets' net moments 14% too large on average, and gave moments to 13 of 22 that have no magnetic order. Its competing phases and elements may have used any of our builds. Put on one zero, their energies agreed within 0.13 meV per atom in nine of ten, but about one magnetic run in fifty ended in another state."}, "notes": ["The moments are spins alone, and a site's is that within a sphere whose radius is about 0.4 of its atom's shortest bond.", "A label such as V1 counts that element's sites, in the structure's order.", "The values with spin–orbit coupling rest on a further run, with no atom moved and the spins started along c. All the others leave it out.", "The polarisation is averaged over about 0.1 eV.", "Moments that are too large can reverse the polarisation's sign, as they do in iron.", "In our tests r²SCAN made most magnetic metals' net moments too large, a few by over half. A weak moment can be several times too large, and even a large one may not be real."], "caution": "Some of these results are doubtful; see the notes after them.", "structure": {"cell": {"a": 8.879, "c": 5.604}, "sites": [["V", "2a", 0, 0, 0], ["V", "2c", "1/3", "2/3", 0.25], ["Ag", "6g", 0.5, 0, 0], ["Sb", "2d", "1/3", "2/3", 0.75], ["Sb", "6h", 0.1533, 0.3066, 0.25]], "relaxed_in": "r²SCAN", "starting_structure": "a guess, made by putting other elements into another crystal's structure, and relaxing or resizing it with learned potentials"}, "values": {"magnetic_order": "ferrimagnetic", "kind_of_order_is_decided_in_this_method": true, "net_moment_μB_per_formula_unit": 0.03, "magnetisation_T": 0.002, "site_moments_μB": {"V1": [1.67, -1.61, -1.72], "V2": [1.81, -1.81], "Sb2": [0.05, -0.05]}, "spin_polarisation_at_fermi_level_percent": 2, "with_spin_orbit": {"sizes_of_spin_moments_μB": {"V": {"from": 1.59, "to": 1.83}}, "net_spin_moment_μB_per_formula_unit": 0.09}, "without_it_on_the_same_k_points": {"sizes_of_spin_moments_μB": {"V": {"from": 1.58, "to": 1.83}}, "net_spin_moment_μB_per_formula_unit": 0.1}, "list_of_orders": [{"order": "the ground state's order (spins opposed in all of the V1–V1 pairs at 2.78 Å, half of the V1–V2 pairs at 5.31 Å and half of the V2–V2 pairs at 5.83 Å)", "energy_meV_per_magnetic_atom": -80}, {"order": "spins opposed in all of the V2–V2 pairs at 5.83 Å (1.9 μB on only half of the V)", "energy_meV_per_magnetic_atom": -24}, {"order": "spins opposed in none of the V1–V1 pairs at 2.78 Å, 1/3 of the V1–V2 pairs at 5.31 Å and 2/3 of the V2–V2 pairs at 5.83 Å (0.8 to 1.8 μB on V)", "energy_meV_per_magnetic_atom": -21}, {"order": "parallel spins on V2 with V1 opposed (0.5 to 1.8 μB on V)", "energy_meV_per_magnetic_atom": 0}]}, "ground_state": {"method": "r²SCAN", "program": "dft", "energy_above_hull_meV_per_atom": 71}, "notes_on_the_results": {"notes": ["By their coarse meshes of k-points, the list's energies can be several meV off.", "Spins are opposed in all of the V1–V1 pairs at 2.80 Å.", "This is the lowest state found from eight collinear starts. The list's distances and energies, per V, are from rougher runs with fewer k-points, on the structure relaxed from parallel spins. With the two compared states relaxed and with the full k-points, this state lies 90 meV per V below the state whose large V spins are parallel. The list leaves out further states, from −9.2 up.", "In its magnetic order, a distortion shifts atoms by up to 0.02 Å, which is averaged out in the structure that is given."]}}